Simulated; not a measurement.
{"material": "Cmcm SrSn(010) on Fm-3m K₂O(111)", "family": "metals on semiconductors and insulators", "design": {"substrate": "K2O", "film": "SrSn", "fit": 1}, "method": "One abrupt interface between two stoichiometric slabs in vacuum, at 0 K, with the film strained to the substrate. Each crystal was relaxed beforehand in r²SCAN+rVV10 in VASP. The learned potential PET-MAD ranked its faces and endings, and with D3 chose the arrangement, and but for a ferromagnet set the film's thinning and inner displacements and each slab's far face, which DFT holds as they are. r²SCAN+rVV10 in our DFT code (PAW, 480 eV, dipole correction) relaxed up to 6 Å on each side of the interface, and the same atoms of each slab alone, for up to three pairs of endings. The values are those of the pair with the highest work of separation less what its two cuts cost in the potential. Band edges are those of the unstrained bulk crystals in HSE06, plus any spin–orbit shift from r²SCAN in VASP, lined up by the atoms' potentials in each slab's middle, and followed to the interface along any field there.", "check_against_measurements": {"summary": "The barriers were compared with published measurements on 249 pairs, whatever face was measured and with a pair's two barriers related by its measured gap, and were 0.45 eV off for electrons and 0.53 for holes (root mean square), with the largest misses on wide gaps. Their differences between two substrates under one metal beat predicting none, though for electrons only narrowly without the gaps of over 5 eV, but those between two metals on one substrate didn't: they were 0.44 eV off against 0.38, though 70% of those measured at 0.2 eV or more had the right sign. The works were compared with those of 62 pairs, mostly from liquid drops on ceramics or glass and then raised by 28% (the median by which the solid metals' calculated surface energies exceed their liquids' measured surface tensions), and were 0.76 J/m² too high on average, most of all on nitrides, SiC and diamond, and their differences were worse than predicting none (1.04 against 0.54 J/m²). The dipole is unchecked. Where two metals' barriers were calculated to differ by 0.65 eV or more, the measured difference was typically a third of that, so a ranking of metals is the calculation's, and may not hold in real contacts. The 25 electron barriers that were calculated at 0.6 eV or less, with 1.5 eV or more for holes, were 0.5 eV too low on average. About a fifth of the library was added after this comparison: most of its magnets, ordered alloys and semimetals, every crystal of over 24 atoms, and those with Pr, Nd or a noble gas. Eleven electron barriers with those metals, seven of them Cr's, were then 0.77 eV off, or 0.43 without Cr on BN, which was 2.2 eV too low. Three more were stopped unfinished.", "properties": {"electron barrier": {"bar": "missed, with an error in a change of substrate of 0.63 eV, against a bar of 0.40 and 1.31 for predicting no change", "least_change_taken_as_resolved": "0.65 eV"}, "hole barrier": {"bar": "missed, with an error in a change of substrate of 0.80 eV, against a bar of 0.40 and 1.71 for predicting no change", "least_change_taken_as_resolved": "0.8 eV"}}, "failed": {"a barrier's change between two metals on one substrate": "an error of 0.44 eV, against a bar of 0.40 and 0.38 for predicting no change", "work of separation": "an error in a change of 1.04 J/m², against a bar of 0.45 and 0.54 for predicting no change"}}, "known_limit": "Against measurements of liquid metals on crystals with a gap, this method's works of separation did worse than predicting no change. They are those of ideal, clean faces, and can be many times the measured ones, above all on diamond, SiC and nitrides. Our DFT code often warns that a k-mesh, which is shifted off Γ, lacks the crystal's symmetry. For 107 bulk crystals with that warning, the HSE06 gaps were within 0.1 eV of VASP's. Its effect on the slabs is untested.", "warnings": ["Nothing tests whether the two crystals would react, or whether this interface could be grown. Other faces, endings or oxygen contents can give very different values."], "caution": "Some of these results are doubtful; see the notes after them.", "substrate": {"formula": "K2O", "space_group": "Fm-3m", "lattice_lengths_A": [6.331, 6.331, 6.331], "face": "(111)", "cells_in_the_ending": 1, "outer_planes_before_relaxing": "K, O at 0.9 Å, K at 1.8 Å", "hse06_gap_eV": 3.22, "spin_orbit_coupling_included": false, "bare_ionisation_energy_eV": 2.76, "bare_electron_affinity_eV": -0.46}, "film": {"formula": "SrSn", "space_group": "Cmcm", "lattice_lengths_A": [5.071, 12.067, 4.5], "face": "(010)", "cells_in_the_ending": 1, "outer_planes_before_relaxing": "Sr, Sn at 0.7 Å, Sn at 2.6 Å", "bare_work_function_eV": 2.08}, "fit": "3 cells of SrSn(010) on 4 of K₂O(111), with [001] along [10-1], in 69.4 Å² and 84 atoms; the film is strained by +1.9% and −0.5% in the plane and −0.1% along its normal", "values": {"electron_barrier_eV": 0.3, "hole_barrier_eV": 2.92, "work_of_separation_J_per_m2": 0.43, "shortest_distance_across_A": 2.37, "interface_dipole_eV": 2.24}, "standard_errors": {"electron_barrier_eV": 0.08, "hole_barrier_eV": 0.08}, "definitions": {"electron_barrier_eV": "The substrate's conduction edge less the Fermi level.", "hole_barrier_eV": "The Fermi level less the substrate's valence edge.", "work_of_separation_J_per_m2": "The energy to part the interface into two relaxed slabs, with the film still strained.", "shortest_distance_across_A": "The shortest distance between an atom of the substrate and one of the film.", "interface_dipole_eV": "How far joining raises the film's levels against the substrate's, from where a common vacuum level puts them.", "standard_errors": "Rough allowances for tied endings, a field in a slab or charge in r²SCAN's bands. They aren't statistical, and leave out the method's own error."}, "search": ["the learned potential PET-MAD, with D3's dispersion, relaxed 32 placings, and has a work of separation of 0.54 J/m² for this one", "K₂O ends, before relaxing and in one cell of its face, in K, O at 0.9 Å, K at 1.8 Å", "SrSn ends, before relaxing and in one cell of its face, in Sr, Sn at 0.7 Å, Sn at 2.6 Å"], "other_endings": [], "bonding": "shortest distance across 2.37 Å (Sr–O, the film's atom first); contacts within 1.17 times their covalent radii and 0.7 Å of both atoms' shortest: Sr–O 2.9 per nm² at 2.37–2.40 Å, Sn–K 4.3 per nm² at 3.38–3.56 Å, Sr–K 1.4 per nm² at 3.62 Å", "structure": {"cell_A": [[4.477, 0.0, 0.0], [0.0, 15.509, 0.0], [0.0, 0.0, 43.2]], "symbols": "K O K K O K K O K K O K K O K K O K K O K K O K K O K K O K K O K K O K K O K K O K K O K K O K K O K K O K K O K K O K Sr Sn Sn Sr Sr Sn Sn Sr Sr Sn Sn Sr Sr Sn Sn Sr Sr Sn Sn Sr Sr Sn Sn Sr", "substrate_atoms": 60, "positions_from_the_learned_potential_A": [[2.24, 1.28, 7.36], [0.0, 2.58, 8.4], [0.0, 15.5, 9.31], [4.47, 2.58, 11.14], [0.0, 15.51, 12.05], [2.24, 1.29, 12.95], [0.0, 0.0, 14.77], [2.24, 1.29, 15.69], [0.0, 2.58, 16.6], [2.24, 1.29, 18.43], [0.02, 2.48, 19.38], [0.0, 15.47, 20.22], [0.12, 2.62, 22.03], [0.33, 0.1, 23.96], [2.59, 2.0, 24.31], [0.0, 5.16, 7.36], [2.24, 6.46, 8.4], [2.24, 3.87, 9.31], [2.24, 6.46, 11.14], [2.24, 3.87, 12.05], [0.0, 5.17, 12.95], [2.24, 3.88, 14.77], [0.0, 5.17, 15.69], [2.24, 6.46, 16.6], [0.0, 5.17, 18.43], [2.23, 6.46, 19.24], [2.28, 3.86, 20.14], [2.19, 6.41, 21.84], [2.26, 3.93, 22.77], [4.36, 5.22, 23.82], [2.24, 9.04, 7.36], [0.0, 10.33, 8.4], [0.0, 7.75, 9.31], [4.47, 10.34, 11.14], [0.0, 7.75, 12.05], [2.24, 9.05, 12.95], [0.0, 7.75, 14.77], [2.24, 9.05, 15.69], [0.0, 10.34, 16.6], [2.24, 9.05, 18.43], [4.45, 10.43, 19.46], [4.46, 7.8, 20.17], [4.41, 10.1, 22.49], [4.42, 7.59, 22.78], [2.2, 8.4, 24.13], [0.0, 12.92, 7.36], [2.24, 14.21, 8.4], [2.24, 11.63, 9.31], [2.24, 14.21, 11.14], [2.24, 11.63, 12.05], [0.0, 12.92, 12.95], [2.24, 11.63, 14.77], [0.0, 12.92, 15.69], [2.24, 14.22, 16.6], [0.0, 12.92, 18.43], [2.24, 14.23, 19.62], [2.2, 11.64, 20.36], [2.26, 14.62, 22.6], [1.84, 11.17, 24.11], [4.11, 12.71, 24.26], [3.62, 13.23, 35.84], [1.38, 10.64, 35.35], [3.62, 0.3, 33.39], [1.38, 13.23, 32.68], [3.56, 0.33, 29.87], [1.29, 13.23, 29.36], [3.51, 13.22, 27.52], [1.51, 10.78, 26.41], [3.62, 8.06, 35.84], [1.38, 5.48, 35.35], [3.62, 10.64, 33.39], [1.38, 8.06, 32.68], [3.62, 10.61, 29.87], [1.44, 8.04, 29.25], [3.7, 8.05, 27.31], [1.47, 5.45, 27.0], [3.62, 2.89, 35.84], [1.38, 0.31, 35.35], [3.62, 5.47, 33.39], [1.38, 2.89, 32.68], [3.66, 5.49, 30.02], [1.4, 2.92, 29.31], [3.66, 2.9, 27.4], [0.91, 0.1, 26.28]], "relaxed_positions_A": [[2.24, 1.28, 7.36], [0.0, 2.58, 8.4], [0.0, 15.5, 9.31], [4.47, 2.58, 11.14], [0.0, 15.51, 12.05], [2.24, 1.29, 12.95], [0.0, 0.0, 14.77], [2.24, 1.29, 15.69], [0.0, 2.58, 16.6], [2.24, 1.29, 18.43], [0.03, 2.48, 19.36], [0.03, 15.44, 20.25], [0.15, 2.61, 22.05], [0.35, 0.21, 23.97], [2.58, 2.06, 24.31], [0.0, 5.16, 7.36], [2.24, 6.46, 8.4], [2.24, 3.87, 9.31], [2.24, 6.46, 11.14], [2.24, 3.87, 12.05], [0.0, 5.17, 12.95], [2.24, 3.88, 14.77], [0.0, 5.17, 15.69], [2.24, 6.46, 16.6], [0.0, 5.17, 18.43], [2.23, 6.46, 19.2], [2.29, 3.84, 20.11], [2.18, 6.4, 21.81], [2.31, 3.93, 22.69], [4.35, 5.23, 23.81], [2.24, 9.04, 7.36], [0.0, 10.33, 8.4], [0.0, 7.75, 9.31], [4.47, 10.34, 11.14], [0.0, 7.75, 12.05], [2.24, 9.05, 12.95], [0.0, 7.75, 14.77], [2.24, 9.05, 15.69], [0.0, 10.34, 16.6], [2.24, 9.05, 18.43], [4.45, 10.43, 19.43], [4.46, 7.8, 20.14], [4.38, 10.08, 22.5], [4.42, 7.58, 22.71], [2.19, 8.36, 24.11], [0.0, 12.92, 7.36], [2.24, 14.21, 8.4], [2.24, 11.63, 9.31], [2.24, 14.21, 11.14], [2.24, 11.63, 12.05], [0.0, 12.92, 12.95], [2.24, 11.63, 14.77], [0.0, 12.92, 15.69], [2.24, 14.22, 16.6], [0.0, 12.92, 18.43], [2.26, 14.23, 19.52], [2.2, 11.66, 20.38], [2.34, 14.72, 22.76], [1.82, 11.09, 24.13], [4.1, 12.62, 24.26], [3.59, 13.25, 35.92], [1.35, 10.66, 35.43], [3.59, 0.32, 33.47], [1.35, 13.24, 32.76], [3.53, 0.34, 29.94], [1.27, 13.25, 29.39], [3.48, 13.24, 27.52], [1.5, 10.75, 26.45], [3.59, 8.08, 35.92], [1.35, 5.49, 35.43], [3.59, 10.66, 33.47], [1.35, 8.07, 32.76], [3.6, 10.63, 29.94], [1.41, 8.07, 29.3], [3.68, 8.07, 27.34], [1.43, 5.46, 27.07], [3.59, 2.91, 35.92], [1.35, 0.32, 35.43], [3.59, 5.49, 33.47], [1.35, 2.9, 32.76], [3.63, 5.5, 30.1], [1.35, 2.92, 29.37], [3.61, 2.9, 27.44], [0.88, 0.15, 26.31]], "largest_force_eV_per_A": 0.026}, "notes_on_the_results": {"warnings": ["The slab of K₂O carries a field, by which its levels are put 0.54 eV lower at the interface than in its middle. The values are less sure for that.", "Alone, the slab of K₂O has states deep in its gap, as a face that isn't fully reconstructed does. Its bare levels, the dipole and the work may therefore be far from a real surface's.", "The interface has rearranged, moving an atom of O in K₂O by 1.3 Å. The work includes that, and another search could end elsewhere."]}, "run_times": ["structure search with the learned potential PET-MAD and D3 (84 atoms): 108 s on 16 vCPUs (Intel Xeon).", "r²SCAN+rVV10 potentials and edges of a bulk crystal in our DFT code (3 atoms): 8 s on 16 vCPUs (AMD EPYC).", "HSE06 band edges of a bulk crystal in our DFT code (3 atoms): 5 s on 16 vCPUs (AMD EPYC).", "r²SCAN+rVV10 relaxation of a slab in our DFT code (84 atoms): 1,198 s on 16 vCPUs (Intel Xeon).", "r²SCAN+rVV10 single point of a slab in our DFT code, 2 runs (24 to 84 atoms): 59 to 658 s each on 16 vCPUs (AMD EPYC, Intel Xeon).", "r²SCAN+rVV10 relaxation of a slab in our DFT code, 2 runs (24 to 60 atoms): 21 to 131 s each on 16 vCPUs (AMD EPYC).", "r²SCAN+rVV10 single point of a slab in our DFT code (60 atoms): 34 s on 16 vCPUs (Intel Xeon)."]}